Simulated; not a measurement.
{"formula": "Y2S6O21", "space_group": "P-1", "property": "effective masses", "method": {"name": "r²SCAN without spin–orbit coupling or phonons, as the bare bands' conductivity masses, averaged over each edge's carriers at 300 K", "program": "The DFT code and BoltzTraP2 26.3.1"}, "notes": ["A carrier's mass is the harmonic mean over directions.", "The distance to the next band is the least at one k-point, among the states within 0.1 eV of the edge.", "A density-of-states mass gives the effective density of states at 300 K, and can lie under the conductivity mass where a band isn't parabolic.", "Values are capped at 50 mₑ. A heavier mass is only rough, and the interpolation's noise can make it far too light.", "Coordinates of k are in the reciprocal axes of the conventional cell.", "The remaining notes are on the crystal's structure and ground state.", "The gap in r²SCAN is typically 20 to 30% too narrow, by our tests."], "caution": "Some of these results are doubtful; see the notes after them.", "structure": {"cell": {"a": 6.557, "b": 10.045, "c": 11.515, "alpha": 90.4, "beta": 95.43, "gamma": 93.85}, "sites": [["Y", "2i", 0.0805, 0.0918, 0.2598], ["Y", "2i", 0.3284, 0.413, 0.7191], ["S", "2i", 0.0706, 0.8093, 0.4489], ["S", "2i", 0.1485, 0.4413, 0.2368], ["S", "2i", 0.1817, 0.1634, 0.9309], ["S", "2i", 0.1921, 0.6647, 0.9096], ["S", "2i", 0.4353, 0.07, 0.7695], ["S", "2i", 0.4529, 0.7003, 0.5371], ["O", "2i", -0.0094, 0.9186, 0.1263], ["O", "2i", 0.0045, 0.5073, 0.6948], ["O", "2i", 0.0399, 0.422, 0.1073], ["O", "2i", 0.0246, 0.8135, 0.569], ["O", "2i", 0.09, 0.2549, 0.6305], ["O", "2i", 0.1488, 0.9364, 0.4058], ["O", "2i", 0.1683, 0.7778, 0.8316], ["O", "2i", 0.1928, 0.1653, 0.0556], ["O", "2i", 0.2101, 0.3104, 0.2735], ["O", "2i", 0.2106, 0.2938, 0.8789], ["O", "2i", 0.2169, 0.6957, 0.0305], ["O", "2i", 0.2512, 0.0065, 0.7081], ["O", "2i", 0.2477, 0.709, 0.4423], ["O", "2i", 0.3233, 0.534, 0.2261], ["O", "2i", 0.3306, 0.5711, 0.8693], ["O", "2i", 0.3853, 0.0852, 0.9053], ["O", "2i", 0.3759, 0.6227, 0.6312], ["O", "2i", 0.3931, 0.0126, 0.2189], ["O", "2i", 0.4237, 0.3757, 0.5342], ["O", "2i", 0.4687, 0.1666, 0.4331], ["O", "2i", 0.4864, 0.2043, 0.7316]], "relaxed_in": "r²SCAN", "starting_structure": "a guess, made by putting other elements into another crystal's structure, and relaxing or resizing it with learned potentials"}, "values": {"electron_mass_mₑ": 4.0, "electron_masses_by_direction_mₑ": {"at 16° from the normal to the ac plane": 2.3, "at 15° from a": 3.3, "normal to the ab plane": "over 50"}, "electron_density_of_states_mass_mₑ": 4.0, "effective_density_of_conduction_states_at_300_K_per_cm3": 2e+20, "conduction_bottom_at": "zone-boundary point k = (0.5, 0, 0)", "distance_to_the_next_conduction_band_eV": 0.08, "hole_mass_mₑ": 47, "hole_masses_by_direction_mₑ": {"at 6° from [110]": 24, "at 11° from [1−1−1]": "over 50", "at 18° from [1−11]": "over 50"}, "hole_density_of_states_mass_mₑ": 14, "effective_density_of_valence_states_at_300_K_per_cm3": 1.4e+21, "valence_top_at": "zone-boundary point k = (0.5, −0.5, 0)", "distance_to_the_next_valence_band_eV": 0.0}, "ground_state": {"method": "r²SCAN", "program": "dft", "energy_above_hull_meV_per_atom": 0, "magnetic_order": "none"}, "notes_on_the_results": {"notes": ["Electrons, whose edge lies at the zone-boundary point k = (0.5, 0, 0): 2.34 mₑ at 16° from the normal to the ac plane, 3.27 at 15° from a and 69 normal to the ab plane, with a harmonic mean of 4.01. Their density-of-states mass, with all bands and valleys, is 4.03 mₑ. At the edge's own wavevector, the next band lies 0.14 eV higher. Among the states within 0.1 eV of the edge, that vertical distance falls to about 0.08 eV.", "Holes, whose edge lies at the zone-boundary point k = (0.5, −0.5, 0): 24.1 mₑ at 6° from [110], 79 at 11° from [1−1−1] and 110 at 18° from [1−11], with a harmonic mean of 47.3. Their density-of-states mass, with all bands and valleys, is 14.3 mₑ. At the edge's own wavevector, the next band lies 0.06 eV lower. Among the states within 0.1 eV of the edge, that vertical distance falls to zero."], "on_the_method": {"known_error": "We have no test on bands as narrow as its electrons' and holes', whose masses depend strongly on the functional, and whose real carriers often hop as small polarons."}}, "run_times": {"this_property": ["r²SCAN single point with band energies, 5 runs (58 atoms, 16 k-points): from 24 s (bands at 38 k-points) to 2.3 min (bands at 320 k-points) on 16 vCPUs, summing to 5.6 min.", "BoltzTraP2, band interpolation and Boltzmann transport (58 atoms, 14 bands, 311 irreducible k-points): 6 s on 4 vCPUs (AMD EPYC).", "Together these used 89 vCPU-minutes."]}}